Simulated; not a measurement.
{"formula": "Rb2TiTeSe2", "space_group": "Cmcm", "property": "orbital make-up of the electronic states", "method": {"name": "r²SCAN+rVV10, with Löwdin's projections of the states", "program": "our DFT code", "known_error": "In our tests on 61 crystals, our DFT code and VASP agreed within 0.05 eV on a centre and 1 point on a share nine times in ten, but another choice of orbitals often changes a share by 10 to 60% of itself, and typically moves a centre by 0.1 eV, or by 0.3 for an early metal's d and 0.7 for a metal's p."}, "notes": ["Our DFT code projects the states on free atoms' orbitals, made orthogonal by Löwdin's method, and our own script averages over energy, so counts and shares are approximate.", "A shell's centre is the mean energy of the middle 80% of its filled states, over all its element's atoms, and its marks are the means around their 10% and 90% points. Its count includes its share of the bonds, so a formally empty shell has one too.", "Energies are from the valence-band top, and states are counted down to −17 eV. A shell may have gaps between its marks, so its centre is a mean and needn't be a level. Weight in a distant band can pull a mark far out, and the centre too.", "The shares of the highest filled and the lowest empty state are means over any states that are degenerate with them. Those within 0.3 eV can differ, since a flatter band nearby can outweigh that state.", "The rest of the states lies in shells that aren't named, such as most elements' outer s, or in no orbital, as between the atoms. Most metals' empty p shells aren't projected on, so their neighbours' counts and shares take in part of that weight.", "These states are calculated without spin–orbit coupling, which would split Rb 4p, Se 4p and Te 5p.", "The remaining notes are on the crystal's structure and ground state.", "Without spin–orbit coupling, a narrow gap in r²SCAN+rVV10 of a compound of Sb, Te, Hg or Tl can be too wide as well as too narrow."], "caution": "The crystal's structure or ground state is in some doubt; see the notes after the results.", "values": {"filled_shells": {"Rb 4p": {"electrons_per_atom": 6.0, "centre_eV": -11.02, "lower_mark_eV": -11.3, "upper_mark_eV": -10.9}, "Ti 3d": {"electrons_per_atom": 2.7, "centre_eV": -2.13, "lower_mark_eV": null, "upper_mark_eV": -0.9}, "Te 5s": {"electrons_per_atom": 1.8, "centre_eV": -9.78, "lower_mark_eV": -10.1, "upper_mark_eV": -9.7}, "Te 5p": {"electrons_per_atom": 4.9, "centre_eV": -1.27, "lower_mark_eV": -2.3, "upper_mark_eV": -0.5}, "Se 4p": {"electrons_per_atom": 4.8, "centre_eV": -2.23, "lower_mark_eV": -3.6, "upper_mark_eV": -0.6}}, "shares_within_0.3_eV_of_the_valence_band_top_percent": {"Se 4p": 52, "Te 5p": 38, "Ti 3d": 8, "the rest": 2}, "shares_within_0.3_eV_of_the_conduction_band_bottom_percent": {"Ti 3d": 84, "Se 4p": 8, "Te 5p": 2, "the rest": 6}, "shares_of_the_highest_filled_state_percent": {"Te 5p": 50, "Se 4p": 44, "Ti 3d": 4, "the rest": 2}, "shares_of_the_lowest_empty_state_percent": {"Ti 3d": 85, "Se 4p": 5, "Te 5p": 2, "the rest": 8}}, "structure": {"cell": {"a": 12.166, "b": 9.556, "c": 6.814}, "sites": [["Rb", "8g", 0.1606, 0.1807, 0.25], ["Ti", "4c", 0, 0.5737, 0.25], ["Te", "4c", 0, 0.8446, 0.25], ["Se", "8e", 0.3594, 0, 0]], "relaxed_in": "r²SCAN+rVV10", "starting_structure": "a guess, made by putting other elements into another crystal's structure, and relaxing or resizing it with learned potentials"}, "ground_state": {"method": "r²SCAN+rVV10", "program": "our DFT code", "energy_above_hull_meV_per_atom": 0, "magnetic_order": "none"}, "notes_on_the_results": {"notes": ["Part of Ti 3d lies far down, among the s bands, which pull its lower mark down to −5.6 eV, so that isn't given as a value.", "The highest energy at which Rb 4p holds most of the states is −10.69 eV, and the next band begins 0.80 eV above that.", "The remaining notes are on the crystal's structure and ground state.", "Learned potentials relaxed some other structures of this formula and put them higher, and DFT didn't calculate them, so one may still be lower."]}, "run_times": {"this_property": ["Our DFT code, r²SCAN+rVV10 single point with density of states (12 atoms, 4×4×4 k-mesh, 8×8×8 k-mesh for the density of states): 22 s on 16 vCPUs (AMD EPYC)."]}}